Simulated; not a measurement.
{"reaction": "MoBr4 + SiCl3 → MoBr3 + SiBrCl3", "what": "Abstraction in the gas: SiCl3 takes Br from Mo.", "about": "One reaction of two uncharged molecules in the gas. The first is a precursor for atomic layer or chemical vapour deposition, a fragment of one or the product of its earlier exchanges, and the other a co-reactant, etchant, by-product or radical that it may meet. Such reactions run where doses overlap, and are only analogues of those on a surface. The reaction was listed by rule, so the same pair may react faster in another way, and its molecules may never have been made. Each is taken as a monomer, though some, such as BH3 and many of Al's, dimerise. Formulas show which atoms are joined, and no multiple bonds.", "method": {"program": "PySCF 2.15.1, in Gaussian basis sets with density fitting. Elements beyond Kr have scalar-relativistic core potentials, and lighter ones no relativity.", "search": "The learned potential OrbMol-v2 searched each molecule's shapes, conformers and spins. It sought the path from random guesses with the bonds half made, and by drawing the free molecules together, and followed each saddle down on both sides. Isomers of one complex are taken to interconvert freely.", "structures": "The lowest few forms of each molecule and the lowest path's saddles were relaxed in ωB97X-D3(BJ), in def2-TZVP with def2-SVP on C and H. So were that path's intermediates, and the reactants' complex and the deepest one where the potential binds them by over 34 kJ/mol, in one whole spin. That functional also gave the harmonic vibrations (by finite differences), the dipoles, the Mayer bond orders and the Hirshfeld charges, whose free atoms are spherical, spin-restricted Hartree–Fock ones.", "energies": "Single points on those structures in def2-TZVPD, with no counterpoise correction. ωB97M-V is the main method, and each molecule has the spin that is lowest in it. Open shells are unrestricted, and so is a singlet saddle, pair's complex or molecule with a partly filled d shell, where ωB97X-D3(BJ) finds that lower. Those states were tested for stability only in that functional, from which the others start. The d⁰ molecules of Cr, Ru and Os were tested too, unless a doubt says otherwise, but are taken as open shells only where all four functionals prefer that by 8 kJ/mol or more, since exact exchange favours it. Other singlet molecules are restricted and untested. r²SCAN has no exact exchange, and usually puts barriers too low. Spin–orbit coupling is left out, but for the levels of free O, OH and halogen atoms, which are from separate first-order PBE0 runs in our DFT code.", "CCSD(T)": "On restricted Hartree–Fock orbitals with a frozen core, in def2-TZVPP, plus MP2's change on going to def2-QZVPP. It isn't extrapolated to a complete basis. Transition metals' outer s and p shells, and the d shells of Ga to Br and In to I, are correlated in these valence bases with no counterpoise correction, which overbinds their saddles and complexes (by up to 26 kJ/mol, or 39%, in a few tests in MP2).", "thermal_terms": "Ideal gases at 1 bar, of rigid rotors with unscaled harmonic vibrations, each in one conformer. The entropy of modes under about 100 cm⁻¹ is damped by Grimme's formula. All the methods share these terms.", "rates": "Transition-state theory from the free reactants over each saddle, with Eckart's tunnelling. That is in series with their meeting, as hard spheres 5 Å across, and with the products' parting, by detailed balance with such a meeting (or for a single product, with its falling apart at kT/h). They're forward rates, in the limit of high pressure, with any complex in a steady state. An error of 10 kJ/mol changes one eightfold at 300 °C. The shared entropies' error can be tenfold too, and isn't in the spread."}, "known_errors": ["Against measurements on small molecules, ωB97M-V missed three of our five marks. Its reaction enthalpies are off by 7 kJ/mol on average (8%) in 27 cases with no transition metal, which passed, and by 20 (24%) in 14 with one, which missed. Its 16 rates of abstraction are off threefold on average, which passed. Its 12 other rates are off twentyfold, and their changes between like cases by 106%, which missed. The worst are its only two of transition metals: Ti(NMe2)4 with NH3 is ten million times too slow, for no known reason, and Fe(CO)4 with H2, which changes spin, 20,000 times too fast. Its 20 activation energies are off by 7 kJ/mol (42%), which missed. In that order CCSD(T), which lacks that Ti case, is off by 6%, 16%, elevenfold, eightfold and 21%. Four more cases have no calculated rate. Nearly all the rates are of silanes and germanes, and none is of Mo, W, Ru, Rh or Ir, nor of an exchange between centres, a silylation, an addition to an oxo or a transfer of O.", "In 47 random cases with a rate, most of them small, a separate search from other random starts gave one over ten times higher in 1 (2%), by 300,000 times, and over ten times lower in 2.", "DFT refines only the potential's lowest saddle for a stage, unless that fails. "], "molecules": {"MoBr4": {"spin": "triplet", "other_spins_over_it_kJ_mol": {"singlet, as one determinant that mixes spins (⟨S²⟩ is 1.00 in ωB97M-V), so the pure spin's gap can be twice this": {"ωB97M-V": 33.7, "PW6B95-D3(BJ)": 31.6, "PBE0-D3(BJ)": 34.6, "r²SCAN-D4": 41.5}}, "reacting_bonds": ["Mo–Br 2.36 Å, order 1.17"], "charges_e": ["Mo +0.49"], "dipole_D": 0.0, "symmetry_number": 12}, "SiCl3": {"spin": "doublet", "dipole_D": 0.59, "symmetry_number": 3}, "MoBr3": {"spin": "quartet", "charges_e": ["Mo +0.47"], "dipole_D": 0.01, "symmetry_number": 6}, "SiBrCl3": {"spin": "singlet", "reacting_bonds": ["Si–Br 2.18 Å, order 1.25"], "charges_e": ["Si +0.32"], "dipole_D": 0.09, "symmetry_number": 3}}, "reaction_enthalpy_at_298_K_kJ_mol": {"ωB97M-V": -126.6, "PW6B95-D3(BJ)": -90.9, "PBE0-D3(BJ)": -93.7, "r²SCAN-D4": -73.7, "CCSD(T)": -111.5, "range": "52.9 kJ/mol, 53% of their mean size", "signs": "agree"}, "of_which_zero_point_kJ_mol": 2.0, "reaction_entropy_at_298_K_J_mol_K": 2.2, "ωB97M-V_reaction_free_energy_at_1_bar_kJ_mol": {"100 °C": -127.8, "200 °C": -128.7, "300 °C": -129.6, "400 °C": -130.5}, "paths": [{"whole_spin": "quartet", "tries": 240, "path": "The lowest found. A lower one may exist.", "stages": [{"saddle_between": "the reactants' complex and the products' complex, by descents in DFT", "imaginary_mode_cm-1": "111i", "enthalpy_over_the_free_reactants_at_298_K_kJ_mol": {"ωB97M-V": -34.8, "PW6B95-D3(BJ)": -28.4, "PBE0-D3(BJ)": -24.0, "r²SCAN-D4": -1.7, "range": "33.1 kJ/mol, 149% of their mean size", "signs": "too near zero to tell"}, "of_which_zero_point_kJ_mol": 3.2, "entropy_at_298_K_J_mol_K": -186.0, "parting": ["Mo–Br 2.49 Å, order 0.74"], "forming": ["Si–Br 2.44 Å, order 0.68"], "other_bonds_between_the_two": ["Mo–Si 2.89 Å, order 0.34"], "charge_on_the_first_reactants_atoms_e": -0.04, "spin_on_them": 2.78, "structure_Å": "Mo 0.00 0.00 0.00; Br -0.40 -1.45 1.87; Br -1.05 2.01 -0.77; Br 2.08 1.06 0.87; Br -0.35 -1.49 -1.86; Cl 0.56 3.75 2.00; Si 0.21 1.78 2.27; Cl 1.05 1.14 4.00; Cl -1.79 1.61 2.56"}], "lowest_complexes_found": [{"what": "the products' complex", "enthalpy_over_the_free_reactants_at_298_K_kJ_mol": {"ωB97M-V": -141.0, "PW6B95-D3(BJ)": -111.4, "PBE0-D3(BJ)": -108.9, "r²SCAN-D4": -79.1, "range": "61.9 kJ/mol, 56% of their mean size", "signs": "agree"}, "entropy_at_298_K_J_mol_K": -164.9, "parting": ["Mo–Br 2.77 Å, order 0.34"], "forming": ["Si–Br 2.21 Å, order 1.09"], "other_bonds_between_the_two": ["Mo–Cl 2.71 Å, order 0.29"], "charge_on_the_first_reactants_atoms_e": -0.28, "spin_on_them": 2.93}, {"what": "the reactants' complex", "enthalpy_over_the_free_reactants_at_298_K_kJ_mol": {"ωB97M-V": -54.9, "PW6B95-D3(BJ)": -61.4, "PBE0-D3(BJ)": -58.0, "r²SCAN-D4": -41.5, "range": "19.9 kJ/mol, 37% of their mean size", "signs": "agree"}, "entropy_at_298_K_J_mol_K": -179.6, "parting": ["Mo–Br 2.37 Å, order 1.13"], "forming": ["Si–Br 3.18 Å, order 0.07"], "other_bonds_between_the_two": ["Mo–Si 2.74 Å, order 0.44"], "charge_on_the_first_reactants_atoms_e": -0.01, "spin_on_them": 2.5}]}], "rates": {"°C": [100, 200, 300, 400], "log10_rate_constant_cm3_per_molecule_and_s": {"ωB97M-V": [-11.3, -12.2, -12.8, -13.2], "PW6B95-D3(BJ)": [-12.2, -12.9, -13.4, -13.7], "PBE0-D3(BJ)": [-12.8, -13.4, -13.8, -14.0], "r²SCAN-D4": [-16.0, -15.9, -15.8, -15.7], "range": [4.7, 3.7, 3.0, 2.5]}, "ωB97M-V_log10_chance_per_collision": [-1.7, -2.6, -3.2, -3.6], "ωB97M-V_limited_at_300_°C_by": "a saddle", "ωB97M-V_tunnelling_factor_at_the_highest_saddle": [1.0, 1.0, 1.0, 1.0]}, "doubts": ["Some of these results are doubtful; see the notes after them."], "notes_on_the_results": {"doubts": ["Its highest saddle lies below the free reactants in electronic energy, where transition-state theory overstates the rate. No barrier was sought on the way into the complex before it."]}, "run_times": ["search over shapes, conformers and spins, with the learned potential OrbMol-v2, 4 runs (4 to 5 atoms): 13 to 17 s each on 4 vCPUs (AMD EPYC).", "ωB97X-D3(BJ) relaxations and vibrations, and single points in four functionals, in PySCF, 2 runs (4 to 5 atoms): 1,526 to 6,673 s each on 16 vCPUs (AMD EPYC, Intel Xeon).", "ωB97X-D3(BJ) relaxations and vibrations, and single points in four functionals, in PySCF (4 atoms): 217 s on 4 vCPUs (AMD EPYC).", "ωB97X-D3(BJ) relaxations and vibrations, and single points in four functionals, in PySCF (5 atoms): 165 s on 8 vCPUs (AMD EPYC).", "search for a reaction's path, with the learned potential OrbMol-v2, 2 runs (9 atoms): 143 to 223 s each on 16 vCPUs (AMD EPYC, Intel Xeon).", "ωB97X-D3(BJ) saddle search and vibrations, and single points in four functionals, in PySCF (9 atoms): 15,996 s on 16 vCPUs (AMD EPYC).", "ωB97X-D3(BJ) relaxation of a complex, its vibrations, and single points in four functionals, in PySCF, 2 runs (9 atoms): 5,470 to 5,609 s each on 16 vCPUs (AMD EPYC).", "CCSD(T) in a triple-zeta basis, and MP2 in that and a quadruple-zeta one, in PySCF (5 atoms): 3,244 s on 32 vCPUs (Intel Xeon).", "CCSD(T) in a triple-zeta basis, and MP2 in that and a quadruple-zeta one, in PySCF, 2 runs (4 to 5 atoms): 267 to 302 s each on 8 vCPUs (AMD EPYC).", "CCSD(T) in a triple-zeta basis, and MP2 in that and a quadruple-zeta one, in PySCF (4 atoms): 1,719 s on 16 vCPUs (AMD EPYC)."]}